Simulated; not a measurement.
{"reaction": "Ir(hfac)(CO)2 + CH4 → IrH(hfac)(CH3)(CO)2", "what": "Oxidative addition in the gas: the metal inserts into the C–H bond of CH4.", "abbreviations": {"hfac": "hexafluoroacetylacetonate, C5HO2F6"}, "about": "One reaction of two uncharged molecules in the gas. The first is a precursor for atomic layer or chemical vapour deposition, a fragment of one or the product of its earlier exchanges, and the other a co-reactant, etchant, by-product or radical that it may meet. Such reactions run where doses overlap, and are only analogues of those on a surface. The reaction was listed by rule, so the same pair may react faster in another way, and its molecules may never have been made. Each is taken as a monomer, though some, such as BH3 and many of Al's, dimerise. Formulas show which atoms are joined, and no multiple bonds.", "method": {"program": "PySCF 2.15.1, in Gaussian basis sets with density fitting. Elements beyond Kr have scalar-relativistic core potentials, and lighter ones no relativity.", "search": "The learned potential OrbMol-v2 searched each molecule's shapes, conformers and spins. It sought the path from random guesses with the bonds half made, and by drawing the free molecules together, and followed each saddle down on both sides. Isomers of one complex are taken to interconvert freely.", "structures": "The lowest few forms of each molecule and the lowest path's saddles were relaxed in ωB97X-D3(BJ), in def2-TZVP with def2-SVP on C and H. So were that path's intermediates, and the reactants' complex and the deepest one where the potential binds them by over 34 kJ/mol, in one whole spin. That functional also gave the harmonic vibrations (by finite differences), the dipoles, the Mayer bond orders and the Hirshfeld charges, whose free atoms are spherical, spin-restricted Hartree–Fock ones.", "energies": "Single points on those structures in def2-TZVPD, with no counterpoise correction. ωB97M-V is the main method, and each molecule has the spin that is lowest in it. Open shells are unrestricted, and so is a singlet saddle, pair's complex or molecule with a partly filled d shell, where ωB97X-D3(BJ) finds that lower. Those states were tested for stability only in that functional, from which the others start. The d⁰ molecules of Cr, Ru and Os were tested too, unless a doubt says otherwise, but are taken as open shells only where all four functionals prefer that by 8 kJ/mol or more, since exact exchange favours it. Other singlet molecules are restricted and untested. r²SCAN has no exact exchange, and usually puts barriers too low. Spin–orbit coupling is left out, but for the levels of free O, OH and halogen atoms, which are from separate first-order PBE0 runs in our DFT code.", "thermal_terms": "Ideal gases at 1 bar, of rigid rotors with unscaled harmonic vibrations, each in one conformer. The entropy of modes under about 100 cm⁻¹ is damped by Grimme's formula. All the methods share these terms.", "rates": "Transition-state theory from the free reactants over each saddle, with Eckart's tunnelling. That is in series with their meeting, as hard spheres 5 Å across, and with the products' parting, by detailed balance with such a meeting (or for a single product, with its falling apart at kT/h). They're forward rates, in the limit of high pressure, with any complex in a steady state. An error of 10 kJ/mol changes one eightfold at 300 °C. The shared entropies' error can be tenfold too, and isn't in the spread."}, "known_errors": ["Against measurements on small molecules, ωB97M-V missed three of our five marks. Its reaction enthalpies are off by 7 kJ/mol on average (8%) in 27 cases with no transition metal, which passed, and by 20 (24%) in 14 with one, which missed. Its 16 rates of abstraction are off threefold on average, which passed. Its 12 other rates are off twentyfold, and their changes between like cases by 106%, which missed. The worst are its only two of transition metals: Ti(NMe2)4 with NH3 is ten million times too slow, for no known reason, and Fe(CO)4 with H2, which changes spin, 20,000 times too fast. Its 20 activation energies are off by 7 kJ/mol (42%), which missed. In that order CCSD(T), which lacks that Ti case, is off by 6%, 16%, elevenfold, eightfold and 21%. Four more cases have no calculated rate. Nearly all the rates are of silanes and germanes, and none is of Mo, W, Ru, Rh or Ir, nor of an exchange between centres, a silylation, an addition to an oxo or a transfer of O.", "In 47 random cases with a rate, most of them small, a separate search from other random starts gave one over ten times higher in 1 (2%), by 300,000 times, and over ten times lower in 2.", "DFT refines only the potential's lowest saddle for a stage, unless that fails. "], "molecules": {"Ir(hfac)(CO)2": {"spin": "singlet", "charges_e": ["Ir +0.10"], "dipole_D": 0.32, "symmetry_number": 2}, "CH4": {"spin": "singlet", "reacting_bonds": ["C–H 1.10 Å, order 1.00"], "dipole_D": 0.0, "symmetry_number": 12}, "IrH(hfac)(CH3)(CO)2": {"spin": "singlet", "reacting_bonds": ["Ir–C 2.09 Å, order 0.90", "Ir–H 1.57 Å, order 0.89"], "charges_e": ["Ir +0.22"], "dipole_D": 1.59, "symmetry_number": 1}}, "the_parted_bond_in_the_product": "C–H 2.55 Å, order 0.04", "reaction_enthalpy_at_298_K_kJ_mol": {"ωB97M-V": 39.7, "PW6B95-D3(BJ)": 61.1, "PBE0-D3(BJ)": 49.1, "r²SCAN-D4": 44.1, "range": "21.4 kJ/mol, 44% of their mean size", "signs": "agree"}, "of_which_zero_point_kJ_mol": 3.0, "reaction_entropy_at_298_K_J_mol_K": -134.6, "ωB97M-V_reaction_free_energy_at_1_bar_kJ_mol": {"100 °C": 90.3, "200 °C": 104.1, "300 °C": 117.7, "400 °C": 131.1}, "paths": [{"whole_spin": "singlet", "tries": 192, "path": "The lowest found. A lower one may exist.", "stages": [{"saddle_between": "the reactants' complex and the product, by descents on the potential, whose saddle is like this one", "imaginary_mode_cm-1": "955i", "enthalpy_over_the_free_reactants_at_298_K_kJ_mol": {"ωB97M-V": 145.3, "PW6B95-D3(BJ)": 159.3, "PBE0-D3(BJ)": 145.6, "r²SCAN-D4": 142.7, "range": "16.6 kJ/mol, 11% of their mean size", "signs": "agree"}, "of_which_zero_point_kJ_mol": -4.8, "entropy_at_298_K_J_mol_K": -118.8, "parting": ["C–H 1.43 Å, order 0.45"], "forming": ["Ir–C 2.21 Å, order 0.56", "Ir–H 1.63 Å, order 0.58"], "charge_on_the_first_reactants_atoms_e": -0.07, "structure_Å": "Ir 0.00 0.00 0.00; C 0.60 0.57 -1.65; O 1.00 0.91 -2.67; C -1.81 0.46 -0.44; O -2.87 0.81 -0.65; O 0.03 -2.35 -0.30; C -0.19 -3.17 0.61; C -0.59 -2.91 1.94; H -0.76 -3.75 2.61; C -0.76 -1.63 2.46; O -0.62 -0.49 1.92; C -1.17 -1.49 3.95; F -2.31 -0.79 4.05; F -0.21 -0.83 4.62; F -1.36 -2.67 4.55; C 0.04 -4.65 0.20; F -0.58 -4.91 -0.96; F -0.40 -5.52 1.12; F 1.36 -4.86 0.02; C 2.04 -0.05 0.85; H 2.85 0.63 0.55; H 1.08 1.01 0.68; H 2.02 -0.14 1.95; H 2.25 -1.03 0.40"}]}], "rates": {"°C": [100, 200, 300, 400], "log10_rate_constant_cm3_per_molecule_and_s": {"ωB97M-V": [-32.7, -28.4, -25.5, -23.5], "PW6B95-D3(BJ)": [-34.7, -30.0, -26.8, -24.6], "PBE0-D3(BJ)": [-32.8, -28.5, -25.6, -23.5], "r²SCAN-D4": [-32.4, -28.1, -25.3, -23.3], "range": [2.3, 1.9, 1.5, 1.3]}, "ωB97M-V_log10_chance_per_collision": [-23.5, -19.2, -16.4, -14.4], "ωB97M-V_limited_at_300_°C_by": "a saddle", "ωB97M-V_tunnelling_factor_at_the_highest_saddle": [1.9, 1.5, 1.3, 1.2]}, "doubts": ["A single product has to lose its energy in collisions, so at a reactor's low pressure the rate can be far lower, or the product may fall apart in another way."], "run_times": ["search over shapes, conformers and spins, with the learned potential OrbMol-v2, 3 runs (5 to 24 atoms): 9 to 103 s each on 4 vCPUs (AMD EPYC, Intel Xeon).", "ωB97X-D3(BJ) relaxations and vibrations, and single points in four functionals, in PySCF, 2 runs (19 to 24 atoms): 2,594 to 8,422 s each on 32 vCPUs (AMD EPYC).", "ωB97X-D3(BJ) relaxations and vibrations, and single points in four functionals, in PySCF (5 atoms): 15 s on 4 vCPUs (AMD EPYC).", "search for a reaction's path, with the learned potential OrbMol-v2, 2 runs (24 atoms): 1,485 to 1,565 s each on 16 vCPUs (AMD EPYC).", "ωB97X-D3(BJ) saddle search and vibrations, and single points in four functionals, in PySCF (24 atoms): 3,542 s on 32 vCPUs (Intel Xeon)."]}